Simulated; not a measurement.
{"reaction": "Ir(EtCp)(cod) + CH3OH → Ir(CH3O)(cod) + EtCpH", "what": "Protolysis in the gas: the CH3O of CH3OH takes the place of EtCp on Ir, and that leaves with its H.", "abbreviations": {"EtCpH": "1-ethylcyclopentadiene, C7H10", "EtCp": "ethylcyclopentadienyl, C7H9", "cod": "1,5-cyclooctadiene, C8H12"}, "about": "One reaction of two uncharged molecules in the gas. The first is a precursor for atomic layer or chemical vapour deposition, a fragment of one or the product of its earlier exchanges, and the other a co-reactant, etchant, by-product or radical that it may meet. Such reactions run where doses overlap, and are only analogues of those on a surface. The reaction was listed by rule, so the same pair may react faster in another way, and its molecules may never have been made. Each is taken as a monomer, though some, such as BH3 and many of Al's, dimerise. Formulas show which atoms are joined, and no multiple bonds.", "method": {"program": "PySCF 2.15.1, in Gaussian basis sets with density fitting. Elements beyond Kr have scalar-relativistic core potentials, and lighter ones no relativity.", "search": "The learned potential OrbMol-v2 searched each molecule's shapes, conformers and spins. It sought the path from random guesses with the bonds half made, and by drawing the free molecules together, and followed each saddle down on both sides. Isomers of one complex are taken to interconvert freely.", "structures": "The lowest few forms of each molecule and the lowest path's saddles were relaxed in ωB97X-D3(BJ), in def2-TZVP with def2-SVP on C and H. So were that path's intermediates, and the reactants' complex and the deepest one where the potential binds them by over 34 kJ/mol, in one whole spin. That functional also gave the harmonic vibrations (by finite differences), the dipoles, the Mayer bond orders and the Hirshfeld charges, whose free atoms are spherical, spin-restricted Hartree–Fock ones.", "energies": "Single points on those structures in def2-TZVPD, with no counterpoise correction. ωB97M-V is the main method, and each molecule has the spin that is lowest in it. Open shells are unrestricted, and so is a singlet saddle, pair's complex or molecule with a partly filled d shell, where ωB97X-D3(BJ) finds that lower. Those states were tested for stability only in that functional, from which the others start. The d⁰ molecules of Cr, Ru and Os were tested too, unless a doubt says otherwise, but are taken as open shells only where all four functionals prefer that by 8 kJ/mol or more, since exact exchange favours it. Other singlet molecules are restricted and untested. r²SCAN has no exact exchange, and usually puts barriers too low. Spin–orbit coupling is left out, but for the levels of free O, OH and halogen atoms, which are from separate first-order PBE0 runs in our DFT code.", "thermal_terms": "Ideal gases at 1 bar, of rigid rotors with unscaled harmonic vibrations, each in one conformer. The entropy of modes under about 100 cm⁻¹ is damped by Grimme's formula. All the methods share these terms.", "rates": "Transition-state theory from the free reactants over each saddle, with Eckart's tunnelling. That is in series with their meeting, as hard spheres 5 Å across, and with the products' parting, by detailed balance with such a meeting (or for a single product, with its falling apart at kT/h). They're forward rates, in the limit of high pressure, with any complex in a steady state. An error of 10 kJ/mol changes one eightfold at 300 °C. The shared entropies' error can be tenfold too, and isn't in the spread."}, "known_errors": ["Against measurements on small molecules, ωB97M-V missed three of our five marks. Its reaction enthalpies are off by 7 kJ/mol on average (8%) in 27 cases with no transition metal, which passed, and by 20 (24%) in 14 with one, which missed. Its 16 rates of abstraction are off threefold on average, which passed. Its 12 other rates are off twentyfold, and their changes between like cases by 106%, which missed. The worst are its only two of transition metals: Ti(NMe2)4 with NH3 is ten million times too slow, for no known reason, and Fe(CO)4 with H2, which changes spin, 20,000 times too fast. Its 20 activation energies are off by 7 kJ/mol (42%), which missed. In that order CCSD(T), which lacks that Ti case, is off by 6%, 16%, elevenfold, eightfold and 21%. Four more cases have no calculated rate. Nearly all the rates are of silanes and germanes, and none is of Mo, W, Ru, Rh or Ir, nor of an exchange between centres, a silylation, an addition to an oxo or a transfer of O.", "In 47 random cases with a rate, most of them small, a separate search from other random starts gave one over ten times higher in 1 (2%), by 300,000 times, and over ten times lower in 2.", "DFT refines only the potential's lowest saddle for a stage, unless that fails. "], "molecules": {"Ir(EtCp)(cod)": {"spin": "singlet", "reacting_bonds": ["Ir–C 2.21 Å, order 0.43; summed over that group's 5 donor atoms, 1.95"], "charges_e": ["Ir +0.19"], "dipole_D": 1.19, "symmetry_number": 1}, "CH3OH": {"spin": "singlet", "reacting_bonds": ["H–O 0.96 Å, order 0.98"], "dipole_D": 1.78, "symmetry_number": 1}, "Ir(CH3O)(cod)": {"spin": "singlet", "reacting_bonds": ["Ir–O 1.93 Å, order 0.77"], "charges_e": ["Ir +0.30"], "dipole_D": 1.93, "symmetry_number": 1}, "EtCpH": {"spin": "singlet", "reacting_bonds": ["H–C 1.11 Å, order 0.92"], "dipole_D": 0.76, "symmetry_number": 1}}, "reaction_enthalpy_at_298_K_kJ_mol": {"ωB97M-V": 199.2, "PW6B95-D3(BJ)": 190.4, "PBE0-D3(BJ)": 190.8, "r²SCAN-D4": 168.7, "range": "30.5 kJ/mol, 16% of their mean size", "signs": "agree"}, "of_which_zero_point_kJ_mol": -3.6, "reaction_entropy_at_298_K_J_mol_K": 37.1, "ωB97M-V_reaction_free_energy_at_1_bar_kJ_mol": {"100 °C": 185.3, "200 °C": 181.5, "300 °C": 177.8, "400 °C": 174.1}, "paths": [{"whole_spin": "singlet", "tries": 92, "path": "The lowest found. A lower one may exist.", "stages": [{"saddle_between": "the reactants' complex and the products' complex, by descents on the potential, whose saddle is like this one", "imaginary_mode_cm-1": "800i", "enthalpy_over_the_free_reactants_at_298_K_kJ_mol": {"ωB97M-V": 112.3, "PW6B95-D3(BJ)": 110.0, "PBE0-D3(BJ)": 98.6, "r²SCAN-D4": 70.3, "range": "42.0 kJ/mol, 43% of their mean size", "signs": "agree"}, "of_which_zero_point_kJ_mol": -6.4, "entropy_at_298_K_J_mol_K": -176.5, "parting": ["Ir–C 2.29 Å, order 0.43; summed over that group's 5 donor atoms, 0.76", "H–O 1.35 Å, order 0.27"], "forming": ["Ir–O 2.04 Å, order 0.46", "H–C 1.27 Å, order 0.61"], "charge_on_the_first_reactants_atoms_e": 0.05, "structure_Å": "Ir 0.00 0.00 0.00; C 2.90 -2.28 0.20; H 3.44 -3.13 -0.24; H 2.49 -1.65 -0.60; H 3.63 -1.66 0.76; C 1.77 -2.76 1.12; H 2.19 -3.44 1.88; H 1.05 -3.35 0.54; C 1.04 -1.66 1.83; C 1.64 -0.70 2.75; H 2.58 -0.92 3.27; C 0.51 0.01 3.38; H 0.62 0.81 4.12; C -0.65 -0.36 2.76; H -1.64 0.06 2.94; C -0.34 -1.41 1.78; H -1.07 -2.12 1.39; C -1.22 -1.31 -1.11; H -1.15 -2.32 -0.71; C -2.02 -0.38 -0.39; H -2.54 -0.76 0.50; C -2.71 0.82 -1.01; H -3.07 1.45 -0.18; H -3.61 0.51 -1.57; C -1.76 1.64 -1.89; H -2.07 2.70 -1.88; H -1.82 1.32 -2.94; C -0.32 1.54 -1.39; H 0.10 2.48 -1.02; C 0.60 0.58 -1.91; H 1.67 0.85 -1.87; C 0.28 -0.46 -2.96; H 1.12 -1.17 -3.00; H 0.22 0.01 -3.96; C -1.01 -1.23 -2.62; H -1.89 -0.76 -3.10; H -0.95 -2.25 -3.04; C 2.07 2.22 0.62; H 1.29 2.90 0.99; H 2.99 2.39 1.20; H 2.30 2.49 -0.43; O 1.70 0.87 0.73; H 1.89 0.18 1.87"}], "lowest_complexes_found": [{"what": "the reactants' complex", "enthalpy_over_the_free_reactants_at_298_K_kJ_mol": {"ωB97M-V": -27.9, "PW6B95-D3(BJ)": -26.6, "PBE0-D3(BJ)": -26.4, "r²SCAN-D4": -26.6, "range": "1.5 kJ/mol, 6% of their mean size", "signs": "agree"}, "entropy_at_298_K_J_mol_K": -151.2, "parting": ["Ir–C 2.19 Å, order 0.48; summed over that group's 5 donor atoms, 1.98", "H–O 0.97 Å, order 0.90"], "forming": ["Ir–O 3.61 Å, order 0.03", "H–C 2.90 Å, order 0.00"], "charge_on_the_first_reactants_atoms_e": 0.05}]}], "rates": {"°C": [100, 200, 300, 400], "log10_rate_constant_cm3_per_molecule_and_s": {"ωB97M-V": [-35.5, -29.6, -26.0, -24.0], "PW6B95-D3(BJ)": [-34.3, -28.6, -25.5, -23.8], "PBE0-D3(BJ)": [-34.3, -28.6, -25.0, -23.0], "r²SCAN-D4": [-31.3, -26.2, -22.9, -21.0], "range": [4.2, 3.4, 3.1, 3.0]}, "ωB97M-V_log10_chance_per_collision": [-26.1, -20.2, -16.7, -14.8], "ωB97M-V_limited_at_300_°C_by": "the products' parting, so this is only a ceiling, and the need to line up can make the real rate far lower", "ωB97M-V_tunnelling_factor_at_the_highest_saddle": [1.0, 1.0, 1.0, 1.0]}, "doubts": ["Some of these results are doubtful; see the notes after them."], "notes_on_the_results": {"doubts": ["On the potential the singlet saddle's descent towards the reactants stops in a strained form, about 86 kJ/mol over them. The way between the two wasn't sought, so the barrier may be higher."]}, "run_times": ["search over shapes, conformers and spins, with the learned potential OrbMol-v2, 2 runs (26 to 37 atoms): 109 to 278 s each on 16 vCPUs (AMD EPYC).", "ωB97X-D3(BJ) relaxations and vibrations, and single points in four functionals, in PySCF (37 atoms): 11,325 s on 16 vCPUs (AMD EPYC).", "search over shapes, conformers and spins, with the learned potential OrbMol-v2, 2 runs (6 to 17 atoms): 12 to 39 s each on 4 vCPUs (AMD EPYC).", "ωB97X-D3(BJ) relaxations and vibrations, and single points in four functionals, in PySCF, 2 runs (6 to 17 atoms): 31 to 633 s each on 4 vCPUs (AMD EPYC).", "ωB97X-D3(BJ) relaxations and vibrations, and single points in four functionals, in PySCF (26 atoms): 4,211 s on 8 vCPUs (AMD EPYC).", "search for a reaction's path, with the learned potential OrbMol-v2 (43 atoms): 4,621 s on 16 vCPUs (AMD EPYC).", "ωB97X-D3(BJ) saddle search and vibrations, and single points in four functionals, in PySCF (43 atoms): 13,047 s on 16 vCPUs (AMD EPYC).", "ωB97X-D3(BJ) relaxation of a complex, its vibrations, and single points in four functionals, in PySCF (43 atoms): 8,658 s on 16 vCPUs (AMD EPYC)."]}